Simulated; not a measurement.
{"series": "Adsorption of compounds of Al on hydroxylated wurtzite ZnO(0001), with 5.6 bridging OH per nm²", "what_changes": "the ligands", "about": "These values are gathered from the members' own records, and the series may have further members that aren't given here. A pair of members is compared in the methods that have both. The methods disagree on it if two put it in opposite orders, each by more than any stated margin, and it's otherwise too close to tell if one is within that margin. Signs are counted likewise. A percentage is null where the mean size is within the margin. Agreement between methods doesn't show that they're right.", "quantities": [{"quantity": "adsorption energy, in eV", "methods_and_checks": ["Plane-wave PAW DFT, with one adsorbate in a periodic slab's cell. A learned potential proposed the poses, r²SCAN+rVV10 relaxed the best, and the other functionals took its lowest structure, which they relaxed again on metals and left as it was elsewhere, so another form may be lower in them. Each value is for the lowest structure found in which the adsorbate stays whole, counted from the clean slab and the free adsorbate, and is negative for binding. A member that reacted in every start, or in effect in its lowest structure, is missing. Reactions weren't searched for and no barrier was calculated, so a member with no remark on a lower product may be only metastable too. Members can also differ in their cell, as each one's coverage shows, and unlike surfaces in their slab's thickness and in how fully they're ended."], "members": [{"member": "AlCl3", "note": "0.9 per nm²; Al bonded to the surface's O at 1.80 Å, with 1 Al–Cl bond much stretched, with 4 Zn–O bonds of the slab opened; counted from the monomer, though its vapour can be largely dimers; the search also met a lower product of a reaction, at -4.99 eV in r²SCAN+rVV10; its class is unchecked against measurements; its own record has a doubt", "r²SCAN+rVV10": -3.95, "rev-vdW-DF2": -3.51, "RPBE-D3": -3.5, "HSE06-D3": -4.16, "ωB97M-V": -3.96}, {"member": "AlMe2Cl", "note": "0.9 per nm²; Al bonded to the surface's O at 1.77 Å, with 5 Zn–O bonds of the slab opened; counted from the monomer, though its vapour can be largely dimers; the search also met a lower product of a reaction, at -3.97 eV in r²SCAN+rVV10; its class is unchecked against measurements", "r²SCAN+rVV10": -3.19, "rev-vdW-DF2": -2.78, "RPBE-D3": -2.91, "HSE06-D3": -3.32, "ωB97M-V": -3.14}, {"member": "AlMe3", "note": "0.9 per nm²; Al bonded to the surface's O at 1.86 Å, with 2 Al–C bonds much stretched, with 5 Zn–O bonds of the slab opened; counted from the monomer, though its vapour can be largely dimers; the search also met a lower product of a reaction, at -3.37 eV in r²SCAN+rVV10; its class is unchecked against measurements; its own record has a doubt", "r²SCAN+rVV10": -2.31, "rev-vdW-DF2": -1.93, "RPBE-D3": -2.37, "HSE06-D3": -2.34, "ωB97M-V": -2.26}, {"member": "AlMe2(OiPr)", "note": "0.9 per nm²; Al bonded to the surface's O at 1.77 Å, with 4 Zn–O bonds of the slab opened; counted from the monomer, though its vapour can be largely dimers; its class is unchecked against measurements", "r²SCAN+rVV10": -3.08, "rev-vdW-DF2": -2.49, "RPBE-D3": -2.78, "HSE06-D3": -3.1, "ωB97M-V": -3.01}, {"member": "AlEt3", "note": "0.9 per nm²; Al bonded to the surface's O at 1.82 Å, with 5 Zn–O bonds of the slab opened; counted from the monomer, though its vapour can be largely dimers; the search also met a lower product of a reaction, at -3.62 eV in r²SCAN+rVV10; its class is unchecked against measurements", "r²SCAN+rVV10": -2.74, "rev-vdW-DF2": -2.32, "RPBE-D3": -2.6, "HSE06-D3": -2.85, "ωB97M-V": -2.65}], "agreement": {"margin": 0.05, "all methods": {"on_each_member's_sign": {"agree": 5, "disagree": 0}, "on_each_pair's_order": {"agree": 10, "disagree": 0}}, "rev-vdW-DF2 against r²SCAN+rVV10": {"on_each_member's_sign": {"agree": 5, "disagree": 0}, "on_each_pair's_order": {"agree": 10, "disagree": 0}, "mean_difference": 0.448, "mean_absolute_difference_as_percent_of_the_mean_size": 14.7, "mean_absolute_difference_in_changes_between_members_as_percent_of_their_mean_size": 12.1}, "RPBE-D3 against r²SCAN+rVV10": {"on_each_member's_sign": {"agree": 5, "disagree": 0}, "on_each_pair's_order": {"agree": 10, "disagree": 0}, "mean_difference": 0.222, "mean_absolute_difference_as_percent_of_the_mean_size": 8.1, "mean_absolute_difference_in_changes_between_members_as_percent_of_their_mean_size": 31.6}, "HSE06-D3 against r²SCAN+rVV10": {"on_each_member's_sign": {"agree": 5, "disagree": 0}, "on_each_pair's_order": {"agree": 10, "disagree": 0}, "mean_difference": -0.1, "mean_absolute_difference_as_percent_of_the_mean_size": 3.3, "mean_absolute_difference_in_changes_between_members_as_percent_of_their_mean_size": 12.9}, "ωB97M-V against r²SCAN+rVV10": {"on_each_member's_sign": {"agree": 5, "disagree": 0}, "on_each_pair's_order": {"agree": 10, "disagree": 0}, "mean_difference": 0.05, "mean_absolute_difference_as_percent_of_the_mean_size": 1.8, "mean_absolute_difference_in_changes_between_members_as_percent_of_their_mean_size": 5.9}}}]}